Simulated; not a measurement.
{"material": "F-43m InAs(110) on Cmcm Ta₃N₅(001)", "family": "junctions of semiconductors and insulators", "design": {"substrate": "Ta3N5", "film": "InAs", "fit": 1}, "method": "One abrupt interface between two stoichiometric slabs in vacuum, at 0 K, with the film strained to the substrate. Indices are on the axes of each space group's standard setting. Each crystal was relaxed beforehand in r²SCAN+rVV10 in VASP. The learned potential PET-MAD ranked its faces and endings, and with D3 chose the arrangement, and but for magnetic metals and some other magnets set the film's thinning and inner displacements and each slab's far face, which DFT holds as they are. r²SCAN+rVV10 in our DFT code (PAW, 480 eV, dipole correction) relaxed up to 6 Å on each side of the interface, and the same atoms of each slab alone, for up to three pairs of endings. The values are those of the pair with the highest work of separation less the cost of its two cuts, which is the potential's less what the bare slabs gain in DFT. Band edges are those of the unstrained bulk crystals in HSE06, plus any spin–orbit shift from r²SCAN in VASP, lined up by the atoms' potentials in each slab's middle, and followed to the interface along any field there.", "check_against_measurements": {"summary": "The valence offsets were compared with published measurements on 103 pairs, whatever face was measured, and the conduction offsets on 40, many of them derived from measured gaps. They were 0.91 and 0.93 eV off (root mean square). Half of the valence offsets were within 0.38 eV, but 19 missed by over 1 eV, and the worst by 3.9 eV. Sorted afterwards, those with a face that is said to be made neutral by a partly filled plane, or with a warning of a field, did no better than predicting no change, and those with a gap of over 6 eV were about 1.2 eV off. The work and the dipole are unchecked. About a fifth of the library was added after this comparison: most of its magnets, ordered alloys and semimetals, every crystal of over 24 atoms, and those with Pr, Nd or a noble gas.", "properties": {"valence offset": {"bar": "missed, with a mean error in a change of 0.92 eV, against a bar of 0.35 and 1.76 for predicting no change", "least_change_taken_as_resolved": "0.95 eV"}, "conduction offset": {"bar": "missed, with a mean error in a change of 0.70 eV, against a bar of 0.35 and 1.42 for predicting no change", "least_change_taken_as_resolved": "0.95 eV"}}}, "known_limit": "Our DFT code often warns that a k-mesh, which is shifted off Γ, lacks the crystal's symmetry. For 107 bulk crystals with that warning, the HSE06 gaps were within 0.1 eV of VASP's. Its effect on the slabs is untested.", "warnings": ["Nothing tests how far the two crystals would react in time, or whether this interface could be grown. Other faces, endings or oxygen contents can give very different values."], "caution": "Some of these results are doubtful; see the notes after them.", "substrate": {"formula": "Ta3N5", "space_group": "Cmcm", "lattice_lengths_A": [3.874, 10.24, 10.272], "face": "(001)", "cells_in_the_ending": 1, "outer_planes_before_relaxing": "TaN, N at 0.6 Å, TaN at 2.0 Å", "on_the_relaxed_bare_face": "each element's outermost atom lies at a depth of 0.0 Å for N and 0.2 Å for Ta", "hse06_gap_eV": 2.24, "r2scan_rvv10_gap_without_spin_orbit_coupling_eV": 1.58, "spin_orbit_coupling_included": true, "bare_ionisation_energy_eV": 5.39, "bare_electron_affinity_eV": 3.15}, "film": {"formula": "InAs", "space_group": "F-43m", "lattice_lengths_A": [6.088, 6.088, 6.088], "face": "(110)", "cells_in_the_ending": 1, "outer_planes_before_relaxing": "InAs, InAs at 2.2 Å", "on_the_relaxed_bare_face": "each element's outermost atom lies at a depth of 0.0 Å for As and 0.7 Å for In", "note": "The lattice lengths are the unstrained crystal's, and the bare levels the strained film's.", "hse06_gap_eV": 0.29, "r2scan_rvv10_gap_without_spin_orbit_coupling_eV": 0.12, "spin_orbit_coupling_included": true, "bare_ionisation_energy_eV": 5.14, "bare_electron_affinity_eV": 4.85}, "fit": "3 cells of InAs(110) on 4 of Ta₃N₅(001), with [1-1-2] along [100], in 79.3 Å² and 226 atoms; the film is strained by +3.9% and −2.9% in the plane and −0.4% along its normal", "values": {"valence_offset_eV": 0.86, "conduction_offset_eV": -1.08, "work_of_separation_J_per_m2": 0.83, "shortest_distance_across_A": 2.27, "interface_dipole_eV": 0.61, "alignment": "straddling (type I), with the lower conduction edge in InAs and the higher valence edge in InAs"}, "standard_errors": {}, "definitions": {"valence_offset_eV": "The film's valence edge less the substrate's.", "conduction_offset_eV": "The film's conduction edge less the substrate's.", "work_of_separation_J_per_m2": "The energy to part the interface into two relaxed slabs, with the film still strained.", "shortest_distance_across_A": "The shortest distance between an atom of the substrate and one of the film.", "interface_dipole_eV": "How far joining raises the film's levels against the substrate's, from where a common vacuum level puts them."}, "search": ["the learned potential PET-MAD, with D3's dispersion, relaxed 32 placings, and has a work of separation of 0.84 J/m² for this one", "Ta₃N₅ ends, before relaxing and in one cell of its face, in TaN, N at 0.6 Å, TaN at 2.0 Å", "InAs ends, before relaxing and in one cell of its face, in InAs, InAs at 2.2 Å"], "other_endings": [], "bonding": "shortest distance across 2.27 Å (In–N, the film's atom first); contacts within 1.17 times their covalent radii and 0.7 Å of both atoms' shortest: In–N 2.5 per nm² at 2.27–2.28 Å, As–Ta 3.8 per nm² at 2.65–2.84 Å, In–Ta 1.3 per nm² at 3.24 Å", "structure": {"cell_A": [[-7.748, 0.0, 0.0], [0.0, -10.24, 0.0], [0.0, 0.0, 61.44]], "symbols": "Ta N N Ta N N N Ta Ta N N Ta N N N Ta Ta N N Ta N N N Ta Ta N N Ta N N N Ta Ta N N Ta N N N Ta Ta N N Ta N N N Ta Ta N N Ta N N N Ta Ta N N Ta N N N Ta Ta N N Ta N N N Ta Ta N N Ta N N N Ta Ta N N Ta N N N Ta Ta N N Ta N N N Ta Ta N N Ta N N N Ta Ta N N Ta N N N Ta Ta N N Ta N N N Ta Ta N N Ta N N N Ta Ta N N Ta N N N Ta Ta N N Ta N N N Ta Ta N N Ta N N N Ta Ta N N Ta N N N Ta In As In As In As In As In As In As In As In As In As In As In As In As In As In As In As In As In As In As In As In As In As In As In As In As In As In As In As In As In As In As In As In As In As", "substrate_atoms": 160, "positions_from_the_learned_potential_A": [[-1.94, -3.66, 6.84], [-3.88, -3.1, 6.57], [-3.88, -0.3, 7.3], [-3.87, -1.88, 8.4], [-1.94, -2.61, 8.51], [-3.87, -0.46, 9.91], [-3.87, -3.13, 10.31], [-1.93, -3.74, 10.51], [-3.87, -1.37, 11.72], [-1.94, -1.96, 11.86], [-1.94, -4.64, 12.33], [-1.94, -3.1, 13.67], [-3.87, -2.43, 13.67], [-1.94, -4.64, 15.02], [-1.94, -1.96, 15.48], [-3.87, -1.37, 15.62], [-1.94, -3.75, 16.86], [-3.87, -3.16, 17.0], [-3.87, -0.48, 17.46], [-3.87, -2.02, 18.81], [-1.94, -2.69, 18.81], [-3.87, -0.48, 20.15], [-3.87, -3.16, 20.62], [-1.94, -3.75, 20.76], [-3.87, -1.37, 21.99], [-1.94, -1.96, 22.13], [-1.94, -4.64, 22.6], [-1.94, -3.1, 23.94], [-3.87, -2.43, 23.94], [-1.94, -4.64, 25.29], [-1.94, -1.96, 25.76], [-3.87, -1.37, 25.9], [-1.95, -3.72, 27.11], [-3.87, -3.13, 27.29], [-3.87, -0.46, 27.73], [-3.83, -1.87, 29.27], [-1.94, -2.64, 29.15], [-3.78, -0.33, 30.45], [-3.93, -3.17, 30.96], [-1.99, -3.74, 30.91], [-0.0, -8.78, 6.84], [-1.94, -8.22, 6.57], [-1.94, -5.42, 7.3], [-1.94, -7.0, 8.4], [-0.0, -7.73, 8.51], [-1.94, -5.58, 9.91], [-1.94, -8.25, 10.31], [-7.75, -8.86, 10.51], [-1.94, -6.49, 11.72], [0.0, -7.08, 11.86], [-7.75, -9.76, 12.33], [-7.75, -8.22, 13.67], [-1.94, -7.55, 13.67], [-7.75, -9.76, 15.02], [0.0, -7.08, 15.48], [-1.94, -6.49, 15.62], [-0.0, -8.87, 16.86], [-1.94, -8.28, 17.0], [-1.94, -5.6, 17.46], [-1.94, -7.14, 18.81], [0.0, -7.81, 18.81], [-1.94, -5.6, 20.15], [-1.94, -8.28, 20.62], [-0.0, -8.87, 20.76], [-1.94, -6.49, 21.99], [0.0, -7.08, 22.13], [-7.75, -9.76, 22.6], [-7.75, -8.22, 23.94], [-1.94, -7.55, 23.94], [-7.75, -9.76, 25.29], [0.0, -7.08, 25.76], [-1.94, -6.49, 25.9], [-7.74, -8.86, 27.12], [-1.94, -8.25, 27.28], [-1.92, -5.57, 27.73], [-1.92, -6.99, 29.15], [-0.06, -7.78, 29.12], [-1.98, -5.49, 30.4], [-1.88, -8.13, 31.24], [-0.05, -8.95, 30.86], [-5.81, -3.66, 6.84], [-0.0, -3.1, 6.57], [-0.0, -0.3, 7.3], [-0.0, -1.88, 8.4], [-5.81, -2.61, 8.51], [-7.75, -0.46, 9.91], [-0.0, -3.13, 10.31], [-5.81, -3.74, 10.51], [0.0, -1.37, 11.72], [-5.81, -1.96, 11.86], [-5.81, -4.64, 12.33], [-5.81, -3.1, 13.67], [0.0, -2.43, 13.67], [-5.81, -4.64, 15.02], [-5.81, -1.96, 15.48], [0.0, -1.37, 15.62], [-5.81, -3.75, 16.86], [0.0, -3.16, 17.0], [-0.0, -0.48, 17.46], [-0.0, -2.02, 18.81], [-5.81, -2.69, 18.81], [-0.0, -0.48, 20.15], [0.0, -3.16, 20.62], [-5.81, -3.75, 20.76], [0.0, -1.37, 21.99], [-5.81, -1.96, 22.13], [-5.81, -4.64, 22.6], [-5.81, -3.1, 23.94], [0.0, -2.43, 23.94], [-5.81, -4.64, 25.29], [-5.81, -1.96, 25.76], [0.0, -1.37, 25.9], [-5.79, -3.75, 27.11], [-0.01, -3.13, 27.28], [-7.67, -0.47, 27.71], [-0.03, -1.93, 29.15], [-5.8, -2.64, 29.06], [-0.32, -0.39, 30.26], [-7.66, -3.15, 31.05], [-5.78, -3.77, 30.67], [-3.88, -8.78, 6.84], [-5.81, -8.22, 6.57], [-5.81, -5.42, 7.3], [-5.81, -7.0, 8.4], [-3.87, -7.73, 8.51], [-5.81, -5.58, 9.91], [-5.81, -8.25, 10.31], [-3.87, -8.86, 10.51], [-5.81, -6.49, 11.72], [-3.87, -7.08, 11.86], [-3.87, -9.76, 12.33], [-3.87, -8.22, 13.67], [-5.81, -7.55, 13.67], [-3.87, -9.76, 15.02], [-3.87, -7.08, 15.48], [-5.81, -6.49, 15.62], [-3.87, -8.87, 16.86], [-5.81, -8.28, 17.0], [-5.81, -5.6, 17.46], [-5.81, -7.14, 18.81], [-3.87, -7.81, 18.81], [-5.81, -5.6, 20.15], [-5.81, -8.28, 20.62], [-3.87, -8.87, 20.76], [-5.81, -6.49, 21.99], [-3.87, -7.08, 22.13], [-3.87, -9.76, 22.6], [-3.87, -8.22, 23.94], [-5.81, -7.55, 23.94], [-3.87, -9.76, 25.29], [-3.87, -7.08, 25.76], [-5.81, -6.49, 25.9], [-3.87, -8.87, 27.11], [-5.81, -8.27, 27.29], [-5.8, -5.59, 27.7], [-5.86, -7.11, 29.21], [-3.83, -7.76, 29.14], [-5.85, -5.58, 30.35], [-5.86, -8.47, 30.77], [-3.89, -8.77, 30.84], [-7.51, -2.86, 54.13], [-2.1, -3.79, 54.87], [-3.25, -3.09, 52.57], [-3.22, -0.48, 52.46], [-7.16, -3.1, 50.31], [-1.97, -3.89, 50.37], [-3.27, -3.11, 48.21], [-3.24, -0.5, 48.21], [-7.15, -3.11, 46.07], [-1.95, -3.91, 46.07], [-3.27, -3.11, 43.92], [-5.82, -3.91, 43.92], [-7.15, -3.11, 41.78], [-1.95, -3.91, 41.78], [-3.27, -3.11, 39.64], [-3.24, -0.5, 39.64], [-7.12, -3.15, 37.45], [-1.93, -3.92, 37.54], [-3.35, -3.2, 35.46], [-3.13, -0.61, 35.55], [-7.44, -2.69, 33.3], [-1.87, -4.04, 33.52], [-2.35, -6.28, 54.13], [-4.68, -7.21, 54.87], [-5.84, -6.51, 52.57], [-5.8, -3.9, 52.46], [-2.0, -6.51, 50.31], [-4.55, -7.31, 50.37], [-5.85, -6.52, 48.21], [-5.82, -3.91, 48.21], [-1.98, -6.52, 46.07], [-4.53, -7.32, 46.07], [-5.85, -6.52, 43.92], [-0.66, -7.32, 43.92], [-1.98, -6.52, 41.78], [-4.53, -7.32, 41.78], [-5.85, -6.52, 39.64], [-5.82, -3.91, 39.64], [-1.96, -6.52, 37.46], [-4.54, -7.27, 37.44], [-5.87, -6.47, 35.27], [-5.87, -3.84, 35.19], [-1.92, -6.7, 33.0], [-4.45, -7.27, 33.15], [-4.93, -9.69, 54.13], [-7.26, -0.38, 54.87], [-0.67, -9.92, 52.57], [-0.64, -7.31, 52.46], [-4.58, -9.93, 50.31], [-7.14, -0.48, 50.37], [-0.69, -9.94, 48.21], [-0.66, -7.32, 48.21], [-4.56, -9.94, 46.07], [-7.11, -0.5, 46.07], [-0.69, -9.94, 43.92], [-3.24, -0.5, 43.92], [-4.56, -9.94, 41.78], [-7.11, -0.5, 41.78], [-0.69, -9.94, 39.64], [-0.66, -7.32, 39.64], [-4.57, -9.89, 37.57], [-7.07, -0.54, 37.55], [-0.65, -9.86, 35.5], [-0.63, -7.29, 35.29], [-4.74, -9.74, 33.91], [-7.18, -0.11, 33.25]], "relaxed_positions_A": [[-1.94, -3.66, 6.84], [-3.88, -3.1, 6.57], [-3.88, -0.3, 7.3], [-3.87, -1.88, 8.4], [-1.94, -2.61, 8.51], [-3.87, -0.46, 9.91], [-3.87, -3.13, 10.31], [-1.93, -3.74, 10.51], [-3.87, -1.37, 11.72], [-1.94, -1.96, 11.86], [-1.94, -4.64, 12.33], [-1.94, -3.1, 13.67], [-3.87, -2.43, 13.67], [-1.94, -4.64, 15.02], [-1.94, -1.96, 15.48], [-3.87, -1.37, 15.62], [-1.94, -3.75, 16.86], [-3.87, -3.16, 17.0], [-3.87, -0.48, 17.46], [-3.87, -2.02, 18.81], [-1.94, -2.69, 18.81], [-3.87, -0.48, 20.15], [-3.87, -3.16, 20.62], [-1.94, -3.75, 20.76], [-3.87, -1.37, 21.99], [-1.94, -1.96, 22.13], [-1.94, -4.64, 22.6], [-1.94, -3.1, 23.94], [-3.87, -2.43, 23.94], [-1.94, -4.64, 25.29], [-1.94, -1.96, 25.76], [-3.87, -1.37, 25.9], [-1.95, -3.7, 27.1], [-3.87, -3.14, 27.3], [-3.87, -0.47, 27.73], [-3.85, -1.86, 29.23], [-1.94, -2.66, 29.15], [-3.82, -0.37, 30.49], [-3.91, -3.2, 30.94], [-2.0, -3.75, 30.9], [-0.0, -8.78, 6.84], [-1.94, -8.22, 6.57], [-1.94, -5.42, 7.3], [-1.94, -7.0, 8.4], [-0.0, -7.73, 8.51], [-1.94, -5.58, 9.91], [-1.94, -8.25, 10.31], [-7.75, -8.86, 10.51], [-1.94, -6.49, 11.72], [0.0, -7.08, 11.86], [-7.75, -9.76, 12.33], [-7.75, -8.22, 13.67], [-1.94, -7.55, 13.67], [-7.75, -9.76, 15.02], [0.0, -7.08, 15.48], [-1.94, -6.49, 15.62], [0.0, -8.87, 16.86], [-1.94, -8.28, 17.0], [-1.94, -5.6, 17.46], [-1.94, -7.14, 18.81], [0.0, -7.81, 18.81], [-1.94, -5.6, 20.15], [-1.94, -8.28, 20.62], [0.0, -8.87, 20.76], [-1.94, -6.49, 21.99], [0.0, -7.08, 22.13], [-7.75, -9.76, 22.6], [-7.75, -8.22, 23.94], [-1.94, -7.55, 23.94], [-7.75, -9.76, 25.29], [0.0, -7.08, 25.76], [-1.94, -6.49, 25.9], [-7.76, -8.86, 27.11], [-1.94, -8.26, 27.27], [-1.92, -5.57, 27.73], [-1.93, -6.95, 29.12], [-0.08, -7.77, 29.13], [-1.98, -5.55, 30.48], [-1.91, -8.21, 31.29], [-0.07, -8.94, 30.88], [-5.81, -3.66, 6.84], [-0.0, -3.1, 6.57], [-0.0, -0.3, 7.3], [-0.0, -1.88, 8.4], [-5.81, -2.61, 8.51], [-7.75, -0.46, 9.91], [-0.0, -3.13, 10.31], [-5.81, -3.74, 10.51], [0.0, -1.37, 11.72], [-5.81, -1.96, 11.86], [-5.81, -4.64, 12.33], [-5.81, -3.1, 13.67], [0.0, -2.43, 13.67], [-5.81, -4.64, 15.02], [-5.81, -1.96, 15.48], [0.0, -1.37, 15.62], [-5.81, -3.75, 16.86], [0.0, -3.16, 17.0], [0.0, -0.48, 17.46], [0.0, -2.02, 18.81], [-5.81, -2.69, 18.81], [0.0, -0.48, 20.15], [0.0, -3.16, 20.62], [-5.81, -3.75, 20.76], [0.0, -1.37, 21.99], [-5.81, -1.96, 22.13], [-5.81, -4.64, 22.6], [-5.81, -3.1, 23.94], [0.0, -2.43, 23.94], [-5.81, -4.64, 25.29], [-5.81, -1.96, 25.76], [0.0, -1.37, 25.9], [-5.8, -3.75, 27.1], [-0.01, -3.15, 27.29], [-7.71, -0.48, 27.71], [-0.03, -1.92, 29.14], [-5.81, -2.64, 29.08], [-0.28, -0.39, 30.28], [-7.69, -3.14, 31.04], [-5.79, -3.77, 30.7], [-3.88, -8.78, 6.84], [-5.81, -8.22, 6.57], [-5.81, -5.42, 7.3], [-5.81, -7.0, 8.4], [-3.87, -7.73, 8.51], [-5.81, -5.58, 9.91], [-5.81, -8.25, 10.31], [-3.87, -8.86, 10.51], [-5.81, -6.49, 11.72], [-3.87, -7.08, 11.86], [-3.87, -9.76, 12.33], [-3.87, -8.22, 13.67], [-5.81, -7.55, 13.67], [-3.87, -9.76, 15.02], [-3.87, -7.08, 15.48], [-5.81, -6.49, 15.62], [-3.87, -8.87, 16.86], [-5.81, -8.28, 17.0], [-5.81, -5.6, 17.46], [-5.81, -7.14, 18.81], [-3.87, -7.81, 18.81], [-5.81, -5.6, 20.15], [-5.81, -8.28, 20.62], [-3.87, -8.87, 20.76], [-5.81, -6.49, 21.99], [-3.87, -7.08, 22.13], [-3.87, -9.76, 22.6], [-3.87, -8.22, 23.94], [-5.81, -7.55, 23.94], [-3.87, -9.76, 25.29], [-3.87, -7.08, 25.76], [-5.81, -6.49, 25.9], [-3.87, -8.86, 27.11], [-5.82, -8.28, 27.3], [-5.79, -5.6, 27.69], [-5.88, -7.11, 29.18], [-3.82, -7.76, 29.11], [-5.87, -5.56, 30.34], [-5.85, -8.43, 30.76], [-3.9, -8.78, 30.81], [-7.5, -2.81, 54.1], [-2.08, -3.74, 54.84], [-3.23, -3.04, 52.55], [-3.2, -0.44, 52.43], [-7.15, -3.05, 50.29], [-1.95, -3.84, 50.35], [-3.25, -3.06, 48.19], [-3.22, -0.45, 48.19], [-7.13, -3.06, 46.04], [-1.93, -3.86, 46.04], [-3.25, -3.06, 43.9], [-5.8, -3.86, 43.9], [-7.13, -3.06, 41.76], [-1.93, -3.86, 41.76], [-3.25, -3.06, 39.61], [-3.22, -0.45, 39.61], [-7.1, -3.12, 37.41], [-1.93, -3.86, 37.51], [-3.37, -3.15, 35.42], [-3.09, -0.54, 35.51], [-7.47, -2.59, 33.25], [-1.85, -4.0, 33.52], [-2.33, -6.23, 54.1], [-4.66, -7.16, 54.84], [-5.82, -6.46, 52.55], [-5.79, -3.85, 52.43], [-1.98, -6.46, 50.29], [-4.54, -7.26, 50.35], [-5.84, -6.47, 48.19], [-5.8, -3.86, 48.19], [-1.96, -6.47, 46.04], [-4.51, -7.27, 46.04], [-5.84, -6.47, 43.9], [-0.64, -7.27, 43.9], [-1.96, -6.47, 41.76], [-4.51, -7.27, 41.76], [-5.84, -6.47, 39.61], [-5.8, -3.86, 39.61], [-1.95, -6.46, 37.44], [-4.52, -7.22, 37.44], [-5.86, -6.47, 35.27], [-5.88, -3.82, 35.12], [-1.97, -6.65, 32.93], [-4.5, -7.2, 33.09], [-4.91, -9.64, 54.1], [-7.24, -0.33, 54.84], [-0.65, -9.87, 52.55], [-0.62, -7.26, 52.43], [-4.56, -9.88, 50.29], [-7.12, -0.43, 50.35], [-0.67, -9.89, 48.19], [-0.64, -7.27, 48.19], [-4.54, -9.89, 46.04], [-7.1, -0.45, 46.04], [-0.67, -9.89, 43.9], [-3.22, -0.45, 43.9], [-4.54, -9.89, 41.76], [-7.1, -0.45, 41.76], [-0.67, -9.89, 39.61], [-0.64, -7.27, 39.61], [-4.55, -9.84, 37.52], [-7.05, -0.5, 37.53], [-0.62, -9.78, 35.49], [-0.65, -7.21, 35.25], [-4.67, -9.7, 33.82], [-7.13, -0.03, 33.24]], "largest_force_eV_per_A": 0.069}, "notes_on_the_results": {"warnings": ["r²SCAN all but closes InAs's gap, so its edges are less sure."]}, "run_times": ["structure search with the learned potential PET-MAD and D3 (226 atoms): 358 s on 16 vCPUs (Intel Xeon).", "r²SCAN+rVV10 potentials and edges of a bulk crystal in our DFT code, 2 runs (2 to 16 atoms): 4 to 6 s each on 16 vCPUs (AMD EPYC).", "HSE06 band edges of a bulk crystal in our DFT code, 2 runs (2 to 16 atoms): 6 to 13 s each on 16 vCPUs (AMD EPYC).", "r²SCAN+rVV10 relaxation of a slab in our DFT code, 3 runs (66 to 226 atoms): 61 to 1,086 s each on 16 vCPUs (AMD EPYC, Intel Xeon).", "r²SCAN+rVV10 single point of a slab in our DFT code, 3 runs (66 to 226 atoms): 52 to 418 s each on 16 vCPUs (AMD EPYC)."]}